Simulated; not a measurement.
{"material": "Imma SiB₃(110) on 6H SiC(10-10)", "family": "junctions of semiconductors and insulators", "design": {"substrate": "SiC 6H", "film": "SiB3", "fit": 1}, "method": "One abrupt interface between two stoichiometric slabs in vacuum, at 0 K, with the film strained to the substrate. Indices are on the axes of each space group's standard setting. Each crystal was relaxed beforehand in r²SCAN+rVV10 in VASP. The learned potential PET-MAD ranked its faces and endings, and with D3 chose the arrangement, and but for magnetic metals and some other magnets set the film's thinning and inner displacements and each slab's far face, which DFT holds as they are. r²SCAN+rVV10 in our DFT code (PAW, 480 eV, dipole correction) relaxed up to 6 Å on each side of the interface, and the same atoms of each slab alone, for up to three pairs of endings. The values are those of the pair with the highest work of separation less the cost of its two cuts, which is the potential's less what the bare slabs gain in DFT. Band edges are those of the unstrained bulk crystals in HSE06, plus any spin–orbit shift from r²SCAN in VASP, lined up by the atoms' potentials in each slab's middle, and followed to the interface along any field there.", "check_against_measurements": {"summary": "The valence offsets were compared with published measurements on 103 pairs, whatever face was measured, and the conduction offsets on 40, many of them derived from measured gaps. They were 0.91 and 0.93 eV off (root mean square). Half of the valence offsets were within 0.38 eV, but 19 missed by over 1 eV, and the worst by 3.9 eV. Sorted afterwards, those with a face that is said to be made neutral by a partly filled plane, or with a warning of a field, did no better than predicting no change, and those with a gap of over 6 eV were about 1.2 eV off. The work and the dipole are unchecked. About a fifth of the library was added after this comparison: most of its magnets, ordered alloys and semimetals, every crystal of over 24 atoms, and those with Pr, Nd or a noble gas.", "properties": {"valence offset": {"bar": "missed, with a mean error in a change of 0.92 eV, against a bar of 0.35 and 1.76 for predicting no change", "least_change_taken_as_resolved": "0.95 eV"}, "conduction offset": {"bar": "missed, with a mean error in a change of 0.70 eV, against a bar of 0.35 and 1.42 for predicting no change", "least_change_taken_as_resolved": "0.95 eV"}}}, "known_limit": "Our DFT code often warns that a k-mesh, which is shifted off Γ, lacks the crystal's symmetry. For 107 bulk crystals with that warning, the HSE06 gaps were within 0.1 eV of VASP's. Its effect on the slabs is untested.", "warnings": ["Only those faces of SiB₃ that have small cells were tried, so it may have one of lower energy.", "Nothing tests how far the two crystals would react in time, or whether this interface could be grown. Other faces, endings or oxygen contents can give very different values."], "caution": "Some of these results are doubtful; see the notes after them.", "substrate": {"formula": "SiC", "space_group": "P6_3mc (6H)", "lattice_lengths_A": [3.074, 3.074, 15.086], "face": "(10-10)", "cells_in_the_ending": 1, "outer_planes_before_relaxing": "SiC, Si₂C₂ at 0.9 Å, Si₂C₂ at 1.8 Å, Si₂C₂ at 2.7 Å (the cut goes through a plane of Si₂C₂, and leaves it partly filled, with SiC)", "on_the_relaxed_bare_face": "each element's outermost atom lies at a depth of 0.0 Å for C and 0.0 Å for Si", "hse06_gap_eV": 2.91, "r2scan_rvv10_gap_without_spin_orbit_coupling_eV": 2.36, "spin_orbit_coupling_included": false, "bare_ionisation_energy_eV": 6.38, "bare_electron_affinity_eV": 3.46}, "film": {"formula": "SiB3", "space_group": "Imma", "lattice_lengths_A": [8.352, 12.542, 6.2], "face": "(110)", "cells_in_the_ending": 1, "outer_planes_before_relaxing": "B, SiB₂ at 0.4 Å, B₂ at 1.1 Å, Si₂B₂ at 1.6 Å", "on_the_relaxed_bare_face": "each element's outermost atom lies at a depth of 0.0 Å for B and 0.7 Å for Si", "note": "The lattice lengths are the unstrained crystal's, and the bare levels the strained film's.", "hse06_gap_eV": 2.19, "r2scan_rvv10_gap_without_spin_orbit_coupling_eV": 1.53, "spin_orbit_coupling_included": false, "bare_ionisation_energy_eV": 5.41, "bare_electron_affinity_eV": 3.22}, "fit": "2 cells of SiB₃(110) on 2 of SiC(10-10), with [001] along [1-210], in 92.8 Å² and 392 atoms; the film is strained by +0.1% and −0.8% in the plane and +0.2% along its normal", "values": {"valence_offset_eV": 0.06, "conduction_offset_eV": -0.67, "shortest_distance_across_A": 1.57, "alignment": "between types I and II, as the two valence edges are nearly level"}, "standard_errors": {}, "definitions": {"valence_offset_eV": "The film's valence edge less the substrate's.", "conduction_offset_eV": "The film's conduction edge less the substrate's.", "shortest_distance_across_A": "The shortest distance between an atom of the substrate and one of the film."}, "search": ["the learned potential PET-MAD, with D3's dispersion, relaxed 48 placings of 3 pairs of endings, and has a work of separation of 4.19 J/m² for this one", "SiC ends, before relaxing and in one cell of its face, in SiC, Si₂C₂ at 0.9 Å, Si₂C₂ at 1.8 Å, Si₂C₂ at 2.7 Å (the cut goes through a plane of Si₂C₂, and leaves it partly filled, with SiC)", "SiB₃ ends, before relaxing and in one cell of its face, in B, SiB₂ at 0.4 Å, B₂ at 1.1 Å, Si₂B₂ at 1.6 Å"], "bonding": "shortest distance across 1.57 Å (B–C, the film's atom first); contacts within 1.17 times their covalent radii and 0.7 Å of both atoms' shortest: B–C 3.2 per nm² at 1.57–1.61 Å, Si–C 1.1 per nm² at 1.92 Å, B–Si 3.2 per nm² at 1.93–2.26 Å, Si–Si 1.1 per nm² at 2.28 Å", "structure": {"cell_A": [[6.149, 0.0, 0.0], [0.0, 15.086, 0.0], [0.0, 0.0, 56.0]], "symbols": "Si C Si Si C C Si Si C C Si Si C C Si Si C C Si Si C C Si Si C C Si Si C C Si Si C C Si Si C C Si Si C C Si Si C C Si Si C C Si Si C C Si Si C C Si Si C C Si Si C C Si Si C C Si Si C C Si Si C C Si Si C C Si C Si C Si Si C C Si Si C C Si Si C C Si Si C C Si Si C C Si Si C C Si Si C C Si Si C C Si Si C C Si Si C C Si Si C C Si Si C C Si Si C C Si Si C C Si Si C C Si Si C C Si Si C C Si Si C C Si Si C C Si Si C C Si C B B B Si B B Si B B Si B B Si B B B B B B Si B B Si B B Si B B Si B B B B B B Si B B Si B B Si B B Si B B B B B B Si B B Si B B Si B B Si B B B B B B Si B B Si B B Si B B Si B B B B B B Si B B Si B B Si B B Si B B B B B B Si B B Si B B Si B B Si B B B B B B Si B B Si B B Si B B Si B B B B B B Si B B Si B B Si B B Si B B B B B B Si B B Si B B Si B B Si B B B B B B Si B B Si B B Si B B Si B B B B B B Si B B Si B B Si B B Si B B B B B B Si B B Si B B Si B B Si B B B B B B Si B B Si B B Si B B Si B B B", "substrate_atoms": 168, "positions_from_the_learned_potential_A": [[1.54, 0.1, 6.63], [1.54, 1.81, 6.56], [3.07, 12.49, 7.31], [3.07, 2.55, 7.2], [3.07, 14.34, 7.21], [3.07, 4.35, 7.44], [1.54, 5.1, 8.05], [1.53, 10.03, 8.32], [1.53, 6.9, 8.3], [1.54, 11.89, 8.18], [0.0, 0.03, 9.1], [6.15, 7.5, 9.02], [6.15, 9.42, 9.09], [0.0, 1.88, 9.08], [1.54, 12.57, 9.98], [1.54, 2.53, 9.94], [1.54, 14.43, 9.94], [1.54, 4.4, 9.96], [6.15, 5.03, 10.82], [6.15, 10.05, 10.89], [6.15, 6.92, 10.87], [6.15, 11.93, 10.84], [1.54, 0.02, 11.74], [1.54, 7.52, 11.73], [1.54, 9.43, 11.74], [1.54, 1.89, 11.74], [3.07, 12.57, 12.62], [3.07, 2.52, 12.62], [3.07, 14.46, 12.62], [3.07, 4.41, 12.62], [1.54, 5.03, 13.51], [1.54, 10.06, 13.51], [1.54, 6.92, 13.51], [1.54, 11.95, 13.51], [0.0, 0.0, 14.4], [0.0, 7.55, 14.4], [0.0, 9.44, 14.4], [0.0, 1.9, 14.4], [1.54, 12.57, 15.28], [1.54, 2.52, 15.28], [1.54, 14.46, 15.28], [1.54, 4.41, 15.28], [0.0, 5.03, 16.17], [0.0, 10.06, 16.17], [0.0, 6.92, 16.17], [0.0, 11.95, 16.17], [1.54, 0.0, 17.06], [1.54, 7.55, 17.06], [1.54, 9.44, 17.06], [1.54, 1.9, 17.06], [3.07, 12.57, 17.95], [3.07, 2.52, 17.95], [3.07, 14.46, 17.95], [3.07, 4.41, 17.95], [1.54, 5.03, 18.83], [1.54, 10.06, 18.83], [1.54, 6.92, 18.83], [1.54, 11.95, 18.83], [6.15, 15.09, 19.76], [0.0, 7.55, 19.69], [0.01, 9.43, 19.67], [6.14, 1.9, 19.76], [1.53, 12.6, 20.63], [1.53, 2.49, 20.69], [1.54, 14.48, 20.64], [1.54, 4.38, 20.58], [6.15, 5.01, 21.44], [0.01, 10.08, 21.42], [0.02, 6.9, 21.43], [6.14, 11.94, 21.49], [1.54, 15.08, 22.54], [1.55, 7.56, 22.28], [1.53, 9.44, 22.3], [1.52, 1.9, 22.52], [3.07, 12.57, 23.35], [3.03, 2.52, 23.51], [3.08, 14.38, 23.21], [3.08, 4.41, 23.18], [1.53, 5.04, 23.98], [1.52, 10.06, 24.1], [1.57, 6.89, 24.03], [1.52, 11.93, 24.18], [0.09, 7.55, 24.96], [6.12, 9.37, 24.86], [4.61, 0.1, 6.63], [4.61, 1.81, 6.56], [6.15, 12.49, 7.31], [0.0, 2.55, 7.2], [0.0, 14.34, 7.21], [6.15, 4.35, 7.44], [4.61, 5.1, 8.05], [4.61, 10.03, 8.32], [4.61, 6.9, 8.3], [4.61, 11.89, 8.18], [3.08, 0.03, 9.1], [3.07, 7.5, 9.02], [3.07, 9.42, 9.09], [3.08, 1.88, 9.08], [4.61, 12.57, 9.98], [4.61, 2.53, 9.94], [4.61, 14.43, 9.94], [4.61, 4.4, 9.96], [3.07, 5.03, 10.82], [3.07, 10.05, 10.89], [3.07, 6.92, 10.87], [3.07, 11.93, 10.84], [4.61, 0.02, 11.74], [4.61, 7.52, 11.73], [4.61, 9.43, 11.74], [4.61, 1.89, 11.74], [6.15, 12.57, 12.62], [6.15, 2.52, 12.62], [6.15, 14.46, 12.62], [6.15, 4.41, 12.62], [4.61, 5.03, 13.51], [4.61, 10.06, 13.51], [4.61, 6.92, 13.51], [4.61, 11.95, 13.51], [3.07, 0.0, 14.4], [3.07, 7.55, 14.4], [3.07, 9.44, 14.4], [3.07, 1.9, 14.4], [4.61, 12.57, 15.28], [4.61, 2.52, 15.28], [4.61, 14.46, 15.28], [4.61, 4.41, 15.28], [3.07, 5.03, 16.17], [3.07, 10.06, 16.17], [3.07, 6.92, 16.17], [3.07, 11.95, 16.17], [4.61, 0.0, 17.06], [4.61, 7.55, 17.06], [4.61, 9.44, 17.06], [4.61, 1.9, 17.06], [6.15, 12.57, 17.95], [6.15, 2.52, 17.95], [6.15, 14.46, 17.95], [6.15, 4.41, 17.95], [4.61, 5.03, 18.83], [4.61, 10.06, 18.83], [4.61, 6.92, 18.83], [4.61, 11.95, 18.83], [3.07, 15.09, 19.76], [3.07, 7.55, 19.69], [3.07, 9.43, 19.68], [3.08, 1.9, 19.76], [4.61, 12.59, 20.63], [4.61, 2.49, 20.71], [4.61, 14.48, 20.64], [4.61, 4.39, 20.58], [3.08, 5.01, 21.44], [3.06, 10.08, 21.43], [3.08, 6.9, 21.44], [3.07, 11.95, 21.5], [4.6, 15.09, 22.54], [4.63, 7.55, 22.27], [4.61, 9.4, 22.18], [4.6, 1.9, 22.58], [6.13, 12.57, 23.34], [0.01, 2.53, 23.5], [6.14, 14.37, 23.16], [6.13, 4.41, 23.18], [4.61, 5.09, 23.98], [4.61, 9.97, 23.91], [4.66, 6.95, 24.06], [4.6, 11.82, 24.14], [3.09, 7.56, 24.88], [3.08, 9.37, 24.82], [4.51, 8.82, 49.44], [5.34, 10.19, 49.21], [3.72, 10.22, 49.21], [1.45, 7.66, 48.89], [5.98, 8.7, 48.61], [3.05, 8.75, 48.58], [4.13, 5.81, 47.99], [4.53, 7.77, 48.07], [1.47, 3.7, 48.09], [1.83, 5.66, 47.9], [5.99, 10.27, 47.62], [3.12, 10.31, 47.6], [4.56, 3.71, 47.14], [5.5, 8.72, 46.87], [3.57, 8.74, 46.85], [4.55, 10.23, 46.56], [1.47, 6.55, 46.09], [0.49, 8.03, 45.79], [2.41, 8.07, 45.76], [4.52, 5.58, 45.57], [0.06, 6.46, 45.07], [2.85, 6.52, 45.02], [1.83, 3.54, 44.72], [1.46, 5.54, 44.57], [1.42, 8.94, 44.55], [4.14, 3.4, 44.44], [0.02, 7.96, 44.08], [2.82, 8.02, 44.04], [4.49, 8.85, 43.47], [0.48, 6.42, 43.35], [2.39, 6.45, 43.33], [1.42, 7.91, 43.01], [4.5, 4.26, 42.64], [5.47, 5.72, 42.31], [3.56, 5.76, 42.29], [1.42, 3.33, 42.17], [5.89, 4.16, 41.59], [3.1, 4.21, 41.56], [1.05, 8.79, 41.21], [4.49, 3.24, 41.09], [4.53, 6.61, 41.07], [4.89, 8.61, 40.95], [5.92, 5.65, 40.59], [3.13, 5.7, 40.56], [1.45, 6.54, 39.99], [5.46, 4.1, 39.87], [3.55, 4.13, 39.85], [4.52, 5.6, 39.52], [4.53, 9.49, 39.15], [0.48, 3.41, 38.83], [2.39, 3.44, 38.8], [1.45, 8.55, 38.68], [3.13, 9.38, 38.11], [5.92, 9.44, 38.08], [4.89, 6.47, 37.72], [4.53, 8.47, 37.61], [1.42, 4.29, 37.58], [1.05, 6.3, 37.47], [0.02, 3.33, 37.11], [2.82, 3.38, 37.08], [4.49, 4.22, 36.5], [3.56, 9.32, 36.39], [5.47, 9.36, 36.37], [1.42, 3.28, 36.04], [1.42, 7.17, 35.67], [2.4, 8.63, 35.34], [0.48, 8.67, 35.32], [4.49, 6.24, 35.2], [2.82, 7.07, 34.62], [0.03, 7.12, 34.6], [1.05, 4.15, 34.24], [1.42, 6.15, 34.13], [1.45, 9.52, 34.1], [4.89, 3.98, 33.99], [2.85, 8.55, 33.63], [0.06, 8.61, 33.6], [4.53, 9.44, 33.02], [2.39, 7.01, 32.9], [0.48, 7.04, 32.89], [1.45, 8.5, 32.56], [4.53, 4.85, 32.19], [3.55, 6.31, 31.86], [5.47, 6.35, 31.84], [1.45, 3.92, 31.72], [3.13, 4.75, 31.14], [5.91, 4.79, 31.11], [1.83, 9.39, 30.77], [4.52, 3.81, 30.66], [4.47, 7.19, 30.61], [4.13, 9.19, 30.55], [3.07, 6.21, 30.16], [5.86, 6.27, 30.09], [1.4, 7.11, 29.59], [3.54, 4.63, 29.43], [5.45, 4.67, 29.39], [4.43, 6.16, 29.09], [4.52, 10.13, 28.81], [2.4, 3.9, 28.36], [0.47, 3.93, 28.32], [1.45, 9.15, 28.28], [5.92, 10.03, 27.79], [3.12, 10.07, 27.74], [4.16, 7.05, 27.26], [4.52, 9.09, 27.32], [1.47, 4.9, 27.22], [1.56, 6.98, 27.05], [2.88, 3.98, 26.67], [0.07, 4.01, 26.63], [4.55, 4.91, 26.24], [5.47, 10.01, 26.13], [3.66, 10.04, 26.11], [1.49, 4.11, 25.67], [1.44, 1.27, 49.44], [2.27, 2.65, 49.21], [0.65, 2.68, 49.21], [4.52, 0.11, 48.89], [2.9, 1.16, 48.61], [6.13, 1.21, 48.58], [1.06, 13.35, 47.99], [1.46, 0.22, 48.07], [4.55, 11.25, 48.09], [4.91, 13.2, 47.9], [2.92, 2.73, 47.62], [0.05, 2.77, 47.6], [1.49, 11.25, 47.14], [2.42, 1.17, 46.87], [0.49, 1.2, 46.85], [1.48, 2.68, 46.56], [4.54, 14.1, 46.09], [3.56, 0.49, 45.79], [5.49, 0.52, 45.76], [1.45, 13.13, 45.57], [3.13, 14.01, 45.07], [5.92, 14.06, 45.02], [4.9, 11.08, 44.72], [4.53, 13.09, 44.57], [4.5, 1.4, 44.55], [1.07, 10.94, 44.44], [3.1, 0.42, 44.08], [5.89, 0.47, 44.04], [1.42, 1.31, 43.47], [3.56, 13.96, 43.35], [5.47, 13.99, 43.33], [4.5, 0.37, 43.01], [1.42, 11.8, 42.64], [2.4, 13.26, 42.31], [0.48, 13.3, 42.29], [4.49, 10.87, 42.17], [2.82, 11.7, 41.59], [0.03, 11.75, 41.56], [4.13, 1.24, 41.21], [1.42, 10.79, 41.09], [1.45, 14.15, 41.07], [1.82, 1.07, 40.95], [2.85, 13.19, 40.59], [0.06, 13.24, 40.56], [4.53, 14.08, 39.99], [2.39, 11.64, 39.87], [0.48, 11.68, 39.85], [1.45, 13.14, 39.52], [1.45, 1.95, 39.15], [3.55, 10.95, 38.83], [5.47, 10.99, 38.8], [4.53, 1.01, 38.68], [0.06, 1.84, 38.11], [2.85, 1.9, 38.08], [1.82, 14.01, 37.72], [1.45, 0.93, 37.61], [4.49, 11.84, 37.58], [4.13, 13.84, 37.47], [3.1, 10.87, 37.11], [5.89, 10.93, 37.08], [1.42, 11.76, 36.5], [0.48, 1.78, 36.39], [2.39, 1.82, 36.37], [4.5, 10.82, 36.04], [4.5, 14.71, 35.67], [5.47, 1.09, 35.34], [3.56, 1.12, 35.32], [1.42, 13.78, 35.2], [5.89, 14.61, 34.62], [3.1, 14.66, 34.6], [4.13, 11.69, 34.24], [4.49, 13.69, 34.13], [4.53, 1.98, 34.1], [1.82, 11.52, 33.99], [5.92, 1.01, 33.63], [3.13, 1.07, 33.6], [1.45, 1.9, 33.02], [5.46, 14.55, 32.9], [3.55, 14.59, 32.89], [4.52, 0.96, 32.56], [1.45, 12.4, 32.19], [0.48, 13.86, 31.86], [2.39, 13.89, 31.84], [4.53, 11.46, 31.72], [0.06, 12.29, 31.14], [2.85, 12.36, 31.12], [4.89, 1.81, 30.75], [1.46, 11.4, 30.65], [1.42, 14.76, 30.62], [1.05, 1.65, 30.4], [0.02, 13.81, 30.15], [2.82, 13.87, 30.12], [4.51, 14.79, 29.57], [0.51, 12.28, 29.44], [2.39, 12.32, 29.42], [1.42, 13.8, 29.06], [1.42, 2.41, 28.5], [5.48, 11.59, 28.46], [3.58, 11.62, 28.44], [4.5, 1.44, 27.82], [2.83, 2.4, 27.43], [0.03, 2.43, 27.39], [1.18, 14.56, 27.11], [1.45, 1.5, 26.83], [4.55, 12.49, 27.22], [5.0, 14.43, 27.04], [5.98, 11.53, 26.79], [3.14, 11.57, 26.76], [1.49, 12.41, 26.04], [2.38, 2.57, 25.64], [0.57, 2.58, 25.62], [4.58, 11.56, 25.73]], "relaxed_positions_A": [[1.54, 0.1, 6.63], [1.54, 1.81, 6.56], [3.07, 12.49, 7.31], [3.07, 2.55, 7.2], [3.07, 14.34, 7.21], [3.07, 4.35, 7.44], [1.54, 5.1, 8.05], [1.53, 10.03, 8.32], [1.53, 6.9, 8.3], [1.54, 11.89, 8.18], [0.0, 0.03, 9.1], [6.15, 7.5, 9.02], [6.15, 9.42, 9.09], [0.0, 1.88, 9.08], [1.54, 12.57, 9.98], [1.54, 2.53, 9.94], [1.54, 14.43, 9.94], [1.54, 4.4, 9.96], [6.15, 5.03, 10.82], [6.15, 10.05, 10.89], [6.15, 6.92, 10.87], [6.15, 11.93, 10.84], [1.54, 0.02, 11.74], [1.54, 7.52, 11.73], [1.54, 9.43, 11.74], [1.54, 1.89, 11.74], [3.07, 12.57, 12.62], [3.07, 2.52, 12.62], [3.07, 14.46, 12.62], [3.07, 4.41, 12.62], [1.54, 5.03, 13.51], [1.54, 10.06, 13.51], [1.54, 6.92, 13.51], [1.54, 11.95, 13.51], [0.0, 0.0, 14.4], [0.0, 7.55, 14.4], [0.0, 9.44, 14.4], [0.0, 1.9, 14.4], [1.54, 12.57, 15.28], [1.54, 2.52, 15.28], [1.54, 14.46, 15.28], [1.54, 4.41, 15.28], [0.0, 5.03, 16.17], [0.0, 10.06, 16.17], [0.0, 6.92, 16.17], [0.0, 11.95, 16.17], [1.54, 0.0, 17.06], [1.54, 7.55, 17.06], [1.54, 9.44, 17.06], [1.54, 1.9, 17.06], [3.07, 12.57, 17.95], [3.07, 2.52, 17.95], [3.07, 14.46, 17.95], [3.07, 4.41, 17.95], [1.54, 5.03, 18.83], [1.54, 10.06, 18.83], [1.54, 6.92, 18.83], [1.54, 11.95, 18.83], [6.14, 15.1, 19.75], [0.0, 7.55, 19.69], [0.01, 9.43, 19.68], [6.14, 1.9, 19.76], [1.53, 12.59, 20.64], [1.53, 2.5, 20.69], [1.53, 14.46, 20.63], [1.54, 4.39, 20.59], [6.15, 5.01, 21.45], [0.01, 10.07, 21.43], [0.02, 6.9, 21.45], [6.14, 11.94, 21.5], [1.52, 15.1, 22.51], [1.55, 7.56, 22.3], [1.53, 9.44, 22.32], [1.53, 1.9, 22.51], [3.07, 12.55, 23.34], [3.03, 2.52, 23.5], [3.07, 14.37, 23.14], [3.08, 4.4, 23.19], [1.54, 5.04, 24.01], [1.52, 10.07, 24.11], [1.58, 6.9, 24.07], [1.52, 11.94, 24.2], [0.09, 7.56, 24.97], [6.12, 9.38, 24.87], [4.61, 0.1, 6.63], [4.61, 1.81, 6.56], [6.15, 12.49, 7.31], [0.0, 2.55, 7.2], [0.0, 14.34, 7.21], [6.15, 4.35, 7.44], [4.61, 5.1, 8.05], [4.61, 10.03, 8.32], [4.61, 6.9, 8.3], [4.61, 11.89, 8.18], [3.08, 0.03, 9.1], [3.07, 7.5, 9.02], [3.07, 9.42, 9.09], [3.08, 1.88, 9.08], [4.61, 12.57, 9.98], [4.61, 2.53, 9.94], [4.61, 14.43, 9.94], [4.61, 4.4, 9.96], [3.07, 5.03, 10.82], [3.07, 10.05, 10.89], [3.07, 6.92, 10.87], [3.07, 11.93, 10.84], [4.61, 0.02, 11.74], [4.61, 7.52, 11.73], [4.61, 9.43, 11.74], [4.61, 1.89, 11.74], [6.15, 12.57, 12.62], [6.15, 2.52, 12.62], [6.15, 14.46, 12.62], [6.15, 4.41, 12.62], [4.61, 5.03, 13.51], [4.61, 10.06, 13.51], [4.61, 6.92, 13.51], [4.61, 11.95, 13.51], [3.07, 0.0, 14.4], [3.07, 7.55, 14.4], [3.07, 9.44, 14.4], [3.07, 1.9, 14.4], [4.61, 12.57, 15.28], [4.61, 2.52, 15.28], [4.61, 14.46, 15.28], [4.61, 4.41, 15.28], [3.07, 5.03, 16.17], [3.07, 10.06, 16.17], [3.07, 6.92, 16.17], [3.07, 11.95, 16.17], [4.61, 0.0, 17.06], [4.61, 7.55, 17.06], [4.61, 9.44, 17.06], [4.61, 1.9, 17.06], [6.15, 12.57, 17.95], [6.15, 2.52, 17.95], [6.15, 14.46, 17.95], [6.15, 4.41, 17.95], [4.61, 5.03, 18.83], [4.61, 10.06, 18.83], [4.61, 6.92, 18.83], [4.61, 11.95, 18.83], [3.07, 15.1, 19.75], [3.08, 7.55, 19.7], [3.07, 9.43, 19.68], [3.07, 1.9, 19.76], [4.61, 12.59, 20.63], [4.61, 2.51, 20.7], [4.61, 14.47, 20.62], [4.61, 4.39, 20.59], [3.08, 5.01, 21.45], [3.06, 10.07, 21.43], [3.08, 6.9, 21.45], [3.07, 11.94, 21.5], [4.61, 15.1, 22.49], [4.64, 7.55, 22.28], [4.61, 9.41, 22.19], [4.6, 1.9, 22.57], [6.13, 12.55, 23.34], [0.01, 2.52, 23.5], [6.13, 14.37, 23.15], [6.14, 4.41, 23.19], [4.61, 5.08, 24.0], [4.61, 9.98, 23.92], [4.67, 6.95, 24.06], [4.6, 11.84, 24.17], [3.11, 7.57, 24.89], [3.08, 9.38, 24.84], [4.49, 8.82, 49.49], [5.32, 10.19, 49.27], [3.7, 10.22, 49.27], [1.42, 7.66, 48.95], [5.96, 8.7, 48.66], [3.03, 8.75, 48.64], [4.11, 5.8, 48.04], [4.51, 7.77, 48.13], [1.45, 3.7, 48.15], [1.81, 5.66, 47.96], [5.97, 10.27, 47.68], [3.1, 10.31, 47.65], [4.54, 3.71, 47.2], [5.48, 8.71, 46.93], [3.54, 8.74, 46.91], [4.53, 10.22, 46.62], [1.45, 6.55, 46.15], [0.47, 8.03, 45.84], [2.39, 8.06, 45.82], [4.5, 5.58, 45.63], [0.04, 6.46, 45.12], [2.83, 6.52, 45.07], [1.81, 3.54, 44.78], [1.43, 5.54, 44.62], [1.4, 8.94, 44.61], [4.12, 3.4, 44.49], [0.0, 7.96, 44.13], [2.79, 8.02, 44.1], [4.47, 8.85, 43.52], [0.46, 6.41, 43.41], [2.37, 6.45, 43.39], [1.4, 7.91, 43.06], [4.47, 4.26, 42.69], [5.45, 5.72, 42.36], [3.53, 5.76, 42.34], [1.4, 3.33, 42.22], [5.87, 4.16, 41.65], [3.08, 4.21, 41.62], [1.03, 8.79, 41.26], [4.47, 3.24, 41.15], [4.51, 6.61, 41.12], [4.87, 8.61, 41.01], [5.9, 5.64, 40.65], [3.11, 5.7, 40.62], [1.43, 6.53, 40.04], [5.44, 4.1, 39.92], [3.53, 4.13, 39.91], [4.5, 5.59, 39.58], [4.5, 9.49, 39.21], [0.45, 3.4, 38.88], [2.37, 3.44, 38.86], [1.43, 8.55, 38.74], [3.11, 9.38, 38.17], [5.9, 9.44, 38.13], [4.87, 6.47, 37.78], [4.5, 8.47, 37.67], [1.4, 4.29, 37.64], [1.03, 6.3, 37.52], [0.0, 3.33, 37.17], [2.79, 3.38, 37.13], [4.47, 4.22, 36.56], [3.53, 9.32, 36.44], [5.44, 9.36, 36.42], [1.4, 3.28, 36.09], [1.4, 7.17, 35.72], [2.37, 8.63, 35.4], [0.46, 8.66, 35.38], [4.47, 6.23, 35.26], [2.79, 7.06, 34.68], [0.0, 7.12, 34.65], [1.03, 4.15, 34.3], [1.4, 6.15, 34.18], [1.43, 9.52, 34.15], [4.87, 3.98, 34.04], [2.82, 8.55, 33.68], [0.03, 8.61, 33.65], [4.5, 9.44, 33.07], [2.37, 7.0, 32.96], [0.46, 7.04, 32.94], [1.43, 8.5, 32.61], [4.5, 4.85, 32.24], [3.53, 6.31, 31.91], [5.44, 6.35, 31.89], [1.43, 3.92, 31.77], [3.11, 4.75, 31.2], [5.9, 4.79, 31.16], [1.8, 9.39, 30.83], [4.5, 3.81, 30.71], [4.45, 7.19, 30.67], [4.11, 9.2, 30.59], [3.05, 6.22, 30.21], [5.84, 6.28, 30.14], [1.39, 7.13, 29.64], [3.53, 4.64, 29.48], [5.44, 4.67, 29.44], [4.41, 6.18, 29.13], [4.52, 10.11, 28.84], [2.41, 3.9, 28.39], [0.47, 3.94, 28.36], [1.45, 9.14, 28.31], [5.93, 10.02, 27.81], [3.12, 10.06, 27.77], [4.2, 7.06, 27.28], [4.53, 9.1, 27.34], [1.47, 4.89, 27.25], [1.52, 6.96, 27.08], [2.9, 3.96, 26.7], [0.07, 3.99, 26.66], [4.55, 4.92, 26.27], [5.47, 10.02, 26.15], [3.66, 10.05, 26.13], [1.5, 4.1, 25.7], [1.41, 1.27, 49.49], [2.25, 2.65, 49.27], [0.62, 2.68, 49.27], [4.5, 0.11, 48.95], [2.88, 1.16, 48.66], [6.11, 1.2, 48.64], [1.04, 13.35, 48.04], [1.43, 0.22, 48.13], [4.52, 11.25, 48.15], [4.88, 13.2, 47.96], [2.89, 2.73, 47.68], [0.03, 2.77, 47.65], [1.47, 11.25, 47.2], [2.4, 1.17, 46.93], [0.47, 1.2, 46.91], [1.46, 2.68, 46.62], [4.52, 14.1, 46.15], [3.54, 0.48, 45.84], [5.46, 0.52, 45.82], [1.42, 13.12, 45.63], [3.11, 14.0, 45.12], [5.9, 14.06, 45.07], [4.88, 11.08, 44.78], [4.51, 13.09, 44.62], [4.48, 1.4, 44.61], [1.04, 10.94, 44.49], [3.08, 0.42, 44.13], [5.87, 0.47, 44.1], [1.4, 1.31, 43.52], [3.53, 13.96, 43.41], [5.44, 13.99, 43.39], [4.47, 0.37, 43.06], [1.4, 11.8, 42.69], [2.37, 13.26, 42.36], [0.46, 13.3, 42.34], [4.47, 10.87, 42.22], [2.79, 11.7, 41.65], [0.0, 11.75, 41.62], [4.1, 1.24, 41.26], [1.4, 10.78, 41.15], [1.43, 14.15, 41.12], [1.8, 1.07, 41.01], [2.82, 13.19, 40.65], [0.03, 13.24, 40.62], [4.5, 14.08, 40.04], [2.37, 11.64, 39.92], [0.46, 11.68, 39.91], [1.43, 13.14, 39.58], [1.43, 1.94, 39.21], [3.53, 10.95, 38.88], [5.44, 10.98, 38.86], [4.5, 1.01, 38.74], [0.03, 1.84, 38.17], [2.82, 1.89, 38.13], [1.8, 14.01, 37.78], [1.43, 0.93, 37.67], [4.47, 11.84, 37.64], [4.1, 13.84, 37.52], [3.08, 10.87, 37.17], [5.87, 10.92, 37.13], [1.4, 11.76, 36.56], [0.46, 1.78, 36.44], [2.37, 1.82, 36.42], [4.47, 10.82, 36.09], [4.47, 14.71, 35.72], [5.45, 1.09, 35.4], [3.53, 1.12, 35.38], [1.4, 13.78, 35.26], [5.87, 14.61, 34.68], [3.08, 14.66, 34.65], [4.1, 11.69, 34.3], [4.47, 13.69, 34.18], [4.51, 1.98, 34.15], [1.8, 11.52, 34.04], [5.9, 1.01, 33.68], [3.11, 1.07, 33.65], [1.43, 1.9, 33.07], [5.44, 14.55, 32.96], [3.53, 14.58, 32.94], [4.5, 0.96, 32.61], [1.43, 12.4, 32.24], [0.45, 13.86, 31.91], [2.37, 13.89, 31.89], [4.5, 11.46, 31.77], [0.03, 12.29, 31.2], [2.83, 12.36, 31.18], [4.88, 1.84, 30.79], [1.44, 11.39, 30.7], [1.39, 14.77, 30.68], [1.04, 1.65, 30.44], [0.01, 13.81, 30.2], [2.8, 13.87, 30.18], [4.47, 14.77, 29.67], [0.5, 12.28, 29.5], [2.38, 12.3, 29.47], [1.4, 13.79, 29.1], [1.43, 2.41, 28.55], [5.48, 11.57, 28.5], [3.57, 11.61, 28.48], [4.52, 1.49, 28.0], [2.84, 2.38, 27.48], [0.05, 2.42, 27.44], [1.25, 14.54, 27.11], [1.46, 1.49, 26.87], [4.55, 12.48, 27.28], [5.06, 14.4, 27.24], [5.99, 11.54, 26.83], [3.13, 11.57, 26.79], [1.49, 12.41, 26.06], [2.39, 2.56, 25.67], [0.58, 2.57, 25.65], [4.58, 11.58, 25.76]], "largest_force_eV_per_A": 0.06}, "notes_on_the_results": {"warnings": ["The slab of SiC carries a field, by which its levels are put 0.30 eV higher at the interface than in its middle. The values are less sure for that.", "Alone, the slab of SiC has states deep in its gap, as a face that isn't fully reconstructed does. Its bare levels, the dipole and the work may therefore be far from a real surface's, and so may the line-up where the crystals hardly bond.", "Alone, the slab of SiB₃ has states deep in its gap, as a face that isn't fully reconstructed does. Its bare levels, the dipole and the work may therefore be far from a real surface's, and so may the line-up where the crystals hardly bond.", "The joined cell has next to no gap in r²SCAN, so the offsets depend on how the states there are filled."]}, "run_times": ["structure search with the learned potential PET-MAD and D3 (392 atoms): 1,808 s on 16 vCPUs (AMD EPYC).", "r²SCAN+rVV10 potentials and edges of a bulk crystal in our DFT code, 2 runs (12 to 32 atoms): 10 to 14 s each on 16 vCPUs (AMD EPYC).", "HSE06 band edges of a bulk crystal in our DFT code, 2 runs (12 to 32 atoms): 13 to 16 s each on 16 vCPUs (Intel Xeon).", "r²SCAN+rVV10 relaxation of a slab in our DFT code, 7 runs (168 to 392 atoms): 332 to 3,341 s each on 16 vCPUs (Intel Xeon).", "r²SCAN+rVV10 single point of a slab in our DFT code, 7 runs (168 to 392 atoms): 69 to 450 s each on 16 vCPUs (Intel Xeon)."]}